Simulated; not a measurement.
{"formula": "Fr2PbCl6", "space_group": "Fm-3m", "property": "Bader charges", "method": {"name": "r²SCAN+rVV10, with Bader's analysis of the density", "program": "our DFT code", "known_error": "In our tests on over 100 crystals, our DFT code's and VASP's mean charges of an element differed by 0.01 e in the median, and by about 0.3 e at most, in perchlorates, where our DFT code's match a calculation with all the electrons."}, "notes": ["A Bader charge is not an oxidation state: in a salt it's usually smaller, and in an alloy it also counts how the atoms share the space.", "Our own script averages the atoms' charges, and gives any maximum of the density on a bond between two like atoms of a non-metal or metalloid to those atoms.", "The values leave out spin–orbit coupling.", "The remaining notes are on the crystal's structure and ground state.", "Nearly all the compounds of Fr from which the hull is built are copies of like elements' compounds, so a missing competing phase is likelier than usual.", "The gap of a halide in r²SCAN+rVV10 is typically 25 to 35% too narrow, by our tests."], "structure": {"cell": {"a": 10.496}, "sites": [["Fr", "8c", 0.25, 0.25, 0.25], ["Pb", "4a", 0, 0, 0], ["Cl", "24e", 0.2426, 0, 0]], "relaxed_in": "r²SCAN+rVV10", "starting_structure": "a guess, made by putting other elements into another crystal's structure, with its cell estimated from like compounds, by learned potentials and a fit to DFT's volumes"}, "values": {"mean_charges_e": {"Fr": 0.89, "Pb": 1.75, "Cl": -0.59}, "mean_basin_volumes_Å3": {"Fr": 40.3, "Pb": 16.2, "Cl": 31.8}}, "ground_state": {"method": "r²SCAN+rVV10", "program": "our DFT code", "energy_above_hull_meV_per_atom": 0, "magnetic_order": "none"}, "run_times": {"this_property": ["Our DFT code, r²SCAN+rVV10 single point with Bader charges (9 atoms, 5×5×5 k-mesh): 32 s on 4 vCPUs (Intel Xeon)."]}}